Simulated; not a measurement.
{"formula": "Fr2LiAcCl6", "space_group": "Fm-3m", "property": "Bader charges", "method": {"name": "r²SCAN+rVV10, with Bader's analysis of the density", "program": "our DFT code", "known_error": "In our tests on over 100 crystals, our DFT code's and VASP's mean charges of an element differed by 0.01 e in the median, and by about 0.3 e at most, in perchlorates, where our DFT code's match a calculation with all the electrons."}, "notes": ["A Bader charge is not an oxidation state: in a salt it's usually smaller, and in an alloy it also counts how the atoms share the space.", "Our own script averages the atoms' charges, and gives any maximum of the density on a bond between two like atoms of a non-metal or metalloid to those atoms.", "The values leave out spin–orbit coupling.", "The remaining notes are on the crystal's structure and ground state.", "Nearly all the compounds of Fr from which the hull is built are copies of like elements' compounds, so a missing competing phase is likelier than usual.", "The gap of a halide in r²SCAN+rVV10 is typically 25 to 35% too narrow, by our tests."], "structure": {"cell": {"a": 10.822}, "sites": [["Fr", "8c", 0.25, 0.25, 0.25], ["Li", "4a", 0, 0, 0], ["Ac", "4b", 0.5, 0.5, 0.5], ["Cl", "24e", 0.2369, 0, 0]], "relaxed_in": "r²SCAN+rVV10", "starting_structure": "a guess, made by putting other elements into another crystal's structure, with its cell estimated from like compounds, by learned potentials and a fit to DFT's volumes"}, "values": {"mean_charges_e": {"Fr": 0.88, "Li": 0.92, "Ac": 2.22, "Cl": -0.82}, "mean_basin_volumes_Å3": {"Fr": 43.1, "Li": 3.7, "Ac": 23.5, "Cl": 33.9}}, "ground_state": {"method": "r²SCAN+rVV10", "program": "our DFT code", "energy_above_hull_meV_per_atom": 27, "magnetic_order": "none"}, "run_times": {"this_property": ["Our DFT code, r²SCAN+rVV10 single point with Bader charges (10 atoms, 5×5×5 k-mesh): 49 s on 4 vCPUs (Intel Xeon)."]}}